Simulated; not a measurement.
{"series": "Ideal strengths of cuprite Cu2O", "what_changes": "the load", "about": "These values are gathered from the members' own records, and the series may have further members that aren't given here. A pair of members is compared in the methods that have both. The methods disagree on it if two put it in opposite orders, each by more than any stated margin, and it's otherwise too close to tell if one is within that margin. Signs are counted likewise. A percentage is null where the mean size is within the margin. Agreement between methods doesn't show that they're right.", "quantities": [{"quantity": "the peak stress, in GPa", "methods_and_checks": [{"for": ["tension along [1 0 0]", "tension along [1 1 0]", "tension along [1 1 1]"], "about": "The ideal strength is the first peak of the true stress against the engineering strain, along a path that keeps the cell's periodicity and the symmetry that the load leaves. It is an upper bound for a crystal with no defects, and real ones usually fail far below it. Each functional followed its own path in VASP 6.6.1 (a patched build), but any value of HSE06's is an estimate from a single point. On the cases calculated so far, the main method missed its check against published measurements, most of them taken from abstracts or at second hand: the limit in tension should be at least the strength of the best whiskers, nanowires and sheets, and was 2.4 times that at the median of 31 axes. But it was over 10% below in 5, mostly fcc metals along [1 1 0], whose measurements are themselves doubtful. Over all, the order was right in 84% of the pairs whose measurements differ by over 30%."}, {"for": ["shear on (0 0 1) along [0 1 0]", "shear on (0 1 1) along [0 1 -1]", "shear on (0 1 1) along [1 0 0]"], "about": "The ideal strength is the first peak of the true stress against the engineering strain, along a path that keeps the cell's periodicity and the symmetry that the load leaves. It is an upper bound for a crystal with no defects, and real ones usually fail far below it. Each functional followed its own path in VASP 6.6.1 (a patched build), but any value of HSE06's is an estimate from a single point. On the cases calculated so far, the main method missed its check against published measurements, most of them taken from abstracts or at second hand: a crystal's lowest limit in shear differed from the stress at an indenter's first pop-in by 38% (1.9 GPa) at the median of 22 crystals, and was the higher in 12, and the order was right in 83% of the pairs whose measurements differ by over 30%."}], "members": [{"member": "tension along [1 0 0]", "note": "In r²SCAN the path becomes unstable at about 47.7% strain and 24.9 GPa, which is 59% of its highest stress, by a long elastic wave that runs along about (1, 0, 0) in x, y and z and moves the atoms along (0, 0, 1). Beyond that the crystal would leave this path. It may fail there, or turn into a less symmetric form that carries more, which wasn't followed. In r²SCAN there is no peak. The stress hadn't clearly fallen at a strain of 70.0%, where the path was ended. Its highest was 42.0 GPa. In PBEsol there is no peak. The stress hadn't clearly fallen at a strain of 70.0%, where the path was ended. Its highest was 40.4 GPa. In RPBE there is no peak. The stress hadn't clearly fallen at a strain of 70.0%, where the path was ended. Its highest was 32.4 GPa."}, {"member": "tension along [1 1 0]", "note": "In r²SCAN the path becomes unstable at about 25.8% strain and 14.9 GPa, which is 64% of its highest stress, by a long elastic wave that runs along about (1, 0, 0) in x, y and z and moves the atoms along (0, 0, 1). Beyond that the crystal would leave this path. It may fail there, or turn into a less symmetric form that carries more, which wasn't followed.", "r2SCAN": 23.5, "PBEsol": 22.2, "RPBE": 18.1, "HSE06": 29.2}, {"member": "tension along [1 1 1]", "r2SCAN": 12.1, "PBEsol": 11.8, "RPBE": 7.7, "HSE06": 11.9}, {"member": "shear on (0 0 1) along [0 1 0]", "note": "The peak is far out, so a distortion that the path forbids may well set in much earlier.", "r2SCAN": 6.41, "PBEsol": 6.13, "RPBE": 6.23, "HSE06": 7.16}, {"member": "shear on (0 1 1) along [0 1 -1]", "note": "The peak is far out, so a distortion that the path forbids may well set in much earlier.", "r2SCAN": 5.48, "PBEsol": 4.99, "RPBE": 5.08, "HSE06": 6.34}, {"member": "shear on (0 1 1) along [1 0 0]", "note": "The peak is far out, so a distortion that the path forbids may well set in much earlier.", "r2SCAN": 7.73, "PBEsol": 8.14, "RPBE": 6.16, "HSE06": 6.17}], "agreement": {"margin": 0.2, "all methods": {"on_each_member's_sign": {"agree": 5, "disagree": 0}, "on_each_pair's_order": {"agree": 8, "disagree": 1, "too_close_to_tell": 1}}, "PBEsol against r2SCAN": {"on_each_member's_sign": {"agree": 5, "disagree": 0}, "on_each_pair's_order": {"agree": 10, "disagree": 0}, "mean_difference": -0.392, "mean_absolute_difference_as_percent_of_the_mean_size": 5.0, "mean_absolute_difference_in_changes_between_members_as_percent_of_their_mean_size": 8.7}, "RPBE against r2SCAN": {"on_each_member's_sign": {"agree": 5, "disagree": 0}, "on_each_pair's_order": {"agree": 9, "disagree": 0, "too_close_to_tell": 1}, "mean_difference": -2.39, "mean_absolute_difference_as_percent_of_the_mean_size": 21.6, "mean_absolute_difference_in_changes_between_members_as_percent_of_their_mean_size": 34.6}, "HSE06 against r2SCAN": {"on_each_member's_sign": {"agree": 5, "disagree": 0}, "on_each_pair's_order": {"agree": 8, "disagree": 1, "too_close_to_tell": 1}, "mean_difference": 1.11, "mean_absolute_difference_as_percent_of_the_mean_size": 16.4, "mean_absolute_difference_in_changes_between_members_as_percent_of_their_mean_size": 37.3}}}, {"quantity": "the strain at the peak, in per cent", "methods_and_checks": [{"for": ["tension along [1 0 0]", "tension along [1 1 0]", "tension along [1 1 1]"], "about": "The ideal strength is the first peak of the true stress against the engineering strain, along a path that keeps the cell's periodicity and the symmetry that the load leaves. It is an upper bound for a crystal with no defects, and real ones usually fail far below it. Each functional followed its own path in VASP 6.6.1 (a patched build), but any value of HSE06's is an estimate from a single point. On the cases calculated so far, the main method missed its check against published measurements, most of them taken from abstracts or at second hand: the limit in tension should be at least the strength of the best whiskers, nanowires and sheets, and was 2.4 times that at the median of 31 axes. But it was over 10% below in 5, mostly fcc metals along [1 1 0], whose measurements are themselves doubtful. Over all, the order was right in 84% of the pairs whose measurements differ by over 30%."}, {"for": ["shear on (0 0 1) along [0 1 0]", "shear on (0 1 1) along [0 1 -1]", "shear on (0 1 1) along [1 0 0]"], "about": "The ideal strength is the first peak of the true stress against the engineering strain, along a path that keeps the cell's periodicity and the symmetry that the load leaves. It is an upper bound for a crystal with no defects, and real ones usually fail far below it. Each functional followed its own path in VASP 6.6.1 (a patched build), but any value of HSE06's is an estimate from a single point. On the cases calculated so far, the main method missed its check against published measurements, most of them taken from abstracts or at second hand: a crystal's lowest limit in shear differed from the stress at an indenter's first pop-in by 38% (1.9 GPa) at the median of 22 crystals, and was the higher in 12, and the order was right in 83% of the pairs whose measurements differ by over 30%."}], "members": [{"member": "tension along [1 0 0]", "note": "In r²SCAN the path becomes unstable at about 47.7% strain and 24.9 GPa, which is 59% of its highest stress, by a long elastic wave that runs along about (1, 0, 0) in x, y and z and moves the atoms along (0, 0, 1). Beyond that the crystal would leave this path. It may fail there, or turn into a less symmetric form that carries more, which wasn't followed. In r²SCAN there is no peak. The stress hadn't clearly fallen at a strain of 70.0%, where the path was ended. Its highest was 42.0 GPa. In PBEsol there is no peak. The stress hadn't clearly fallen at a strain of 70.0%, where the path was ended. Its highest was 40.4 GPa. In RPBE there is no peak. The stress hadn't clearly fallen at a strain of 70.0%, where the path was ended. Its highest was 32.4 GPa."}, {"member": "tension along [1 1 0]", "note": "In r²SCAN the path becomes unstable at about 25.8% strain and 14.9 GPa, which is 64% of its highest stress, by a long elastic wave that runs along about (1, 0, 0) in x, y and z and moves the atoms along (0, 0, 1). Beyond that the crystal would leave this path. It may fail there, or turn into a less symmetric form that carries more, which wasn't followed.", "r2SCAN": 45.0, "PBEsol": 40.0, "RPBE": 45.0}, {"member": "tension along [1 1 1]", "r2SCAN": 32.5, "PBEsol": 32.5, "RPBE": 27.5}, {"member": "shear on (0 0 1) along [0 1 0]", "note": "The peak is far out, so a distortion that the path forbids may well set in much earlier.", "r2SCAN": 42.0, "PBEsol": 40.0, "RPBE": 38.5}, {"member": "shear on (0 1 1) along [0 1 -1]", "note": "The peak is far out, so a distortion that the path forbids may well set in much earlier.", "r2SCAN": 63.0, "PBEsol": 63.0, "RPBE": 59.5}, {"member": "shear on (0 1 1) along [1 0 0]", "note": "The peak is far out, so a distortion that the path forbids may well set in much earlier.", "r2SCAN": 44.6, "PBEsol": 47.2, "RPBE": 45.5}], "agreement": {"margin": 2.0, "all methods": {"on_each_member's_sign": {"agree": 5, "disagree": 0}, "on_each_pair's_order": {"agree": 8, "disagree": 0, "too_close_to_tell": 2}}, "PBEsol against r2SCAN": {"on_each_member's_sign": {"agree": 5, "disagree": 0}, "on_each_pair's_order": {"agree": 8, "disagree": 0, "too_close_to_tell": 2}, "mean_difference": -0.88, "mean_absolute_difference_as_percent_of_the_mean_size": 4.2, "mean_absolute_difference_in_changes_between_members_as_percent_of_their_mean_size": 26.9}, "RPBE against r2SCAN": {"on_each_member's_sign": {"agree": 5, "disagree": 0}, "on_each_pair's_order": {"agree": 9, "disagree": 0, "too_close_to_tell": 1}, "mean_difference": -2.22, "mean_absolute_difference_as_percent_of_the_mean_size": 5.7, "mean_absolute_difference_in_changes_between_members_as_percent_of_their_mean_size": 23.9}}}]}